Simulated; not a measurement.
{"material": "Fm-3m CeO₂(111) on R-3m NaHoS₂(0001)", "family": "junctions of semiconductors and insulators", "design": {"substrate": "NaHoS2", "film": "CeO2", "fit": 1}, "method": "One abrupt interface between two stoichiometric slabs in vacuum, at 0 K, with the film strained to the substrate. Indices are on the axes of each space group's standard setting. Each crystal was relaxed beforehand in r²SCAN+rVV10 in VASP. The learned potential PET-MAD ranked its faces and endings, and with D3 chose the arrangement, and but for magnetic metals and some other magnets set the film's thinning and inner displacements and each slab's far face, which DFT holds as they are. r²SCAN+rVV10 in our DFT code (PAW, 480 eV, dipole correction) relaxed up to 6 Å on each side of the interface, and the same atoms of each slab alone, for up to three pairs of endings. The values are those of the pair with the highest work of separation less the cost of its two cuts, which is the potential's less what the bare slabs gain in DFT. Band edges are those of the unstrained bulk crystals in HSE06, plus any spin–orbit shift from r²SCAN in VASP, lined up by the atoms' potentials in each slab's middle, and followed to the interface along any field there.", "check_against_measurements": {"summary": "The valence offsets were compared with published measurements on 103 pairs, whatever face was measured, and the conduction offsets on 40, many of them derived from measured gaps. They were 0.91 and 0.93 eV off (root mean square). Half of the valence offsets were within 0.38 eV, but 19 missed by over 1 eV, and the worst by 3.9 eV. Sorted afterwards, those with a face that is said to be made neutral by a partly filled plane, or with a warning of a field, did no better than predicting no change, and those with a gap of over 6 eV were about 1.2 eV off. The work and the dipole are unchecked. About a fifth of the library was added after this comparison: most of its magnets, ordered alloys and semimetals, every crystal of over 24 atoms, and those with Pr, Nd or a noble gas.", "properties": {"valence offset": {"bar": "missed, with a mean error in a change of 0.92 eV, against a bar of 0.35 and 1.76 for predicting no change", "least_change_taken_as_resolved": "0.95 eV"}, "conduction offset": {"bar": "missed, with a mean error in a change of 0.70 eV, against a bar of 0.35 and 1.42 for predicting no change", "least_change_taken_as_resolved": "0.95 eV"}}}, "known_limit": "Where our DFT code holds a lanthanide's 4f shell in the core, it uses pslibrary's PAW files with an added f projector. That projector was set by agreement with VASP, so a repeat in VASP isn't wholly independent.", "warnings": ["The 4f electrons of Ho are held in the core, as for a trivalent atom, by pslibrary's PAW files with an added f projector that was set by agreement with VASP.", "Nothing tests how far the two crystals would react in time, or whether this interface could be grown. Other faces, endings or oxygen contents can give very different values."], "caution": "Some of these results are doubtful; see the notes after them.", "substrate": {"formula": "NaHoS2", "space_group": "R-3m", "lattice_lengths_A": [3.932, 3.932, 19.651], "face": "(0001)", "cells_in_the_ending": 2, "outer_planes_before_relaxing": "Na, S₂ at 1.8 Å", "on_the_relaxed_bare_face": "each element's outermost atom lies at a depth of 0.0 Å for Na, 1.4 Å for S and 2.9 Å for Ho", "hse06_gap_eV": 3.11, "r2scan_rvv10_gap_without_spin_orbit_coupling_eV": 2.61, "spin_orbit_coupling_included": true, "bare_ionisation_energy_eV": 3.69, "bare_electron_affinity_eV": 0.58}, "film": {"formula": "CeO2", "space_group": "Fm-3m", "lattice_lengths_A": [5.422, 5.422, 5.422], "face": "(111)", "cells_in_the_ending": 1, "outer_planes_before_relaxing": "O, Ce at 0.8 Å, O at 1.6 Å", "on_the_relaxed_bare_face": "each element's outermost atom lies at a depth of 0.0 Å for O and 0.7 Å for Ce", "note": "The lattice lengths are the unstrained crystal's, and the bare levels the strained film's.", "hse06_gap_eV": 3.48, "r2scan_rvv10_gap_without_spin_orbit_coupling_eV": 2.23, "spin_orbit_coupling_included": true, "bare_ionisation_energy_eV": 7.05, "bare_electron_affinity_eV": 3.57}, "fit": "2 cells of CeO₂(111) on 2 of NaHoS₂(0001), with [10-1] along [11-20], in 26.8 Å² and 60 atoms; the film is strained by +2.6% and +2.6% in the plane and −2.5% along its normal", "values": {"valence_offset_eV": -1.69, "conduction_offset_eV": -1.33, "work_of_separation_J_per_m2": 0.6, "shortest_distance_across_A": 2.63, "interface_dipole_eV": 1.66, "alignment": "staggered (type II), with the lower conduction edge in CeO₂ and the higher valence edge in NaHoS₂"}, "standard_errors": {}, "definitions": {"valence_offset_eV": "The film's valence edge less the substrate's.", "conduction_offset_eV": "The film's conduction edge less the substrate's.", "work_of_separation_J_per_m2": "The energy to part the interface into two relaxed slabs, with the film still strained.", "shortest_distance_across_A": "The shortest distance between an atom of the substrate and one of the film.", "interface_dipole_eV": "How far joining raises the film's levels against the substrate's, from where a common vacuum level puts them."}, "search": ["the learned potential PET-MAD, with D3's dispersion, relaxed 32 placings, and has a work of separation of 0.76 J/m² for this one", "NaHoS₂(0001) is made neutral by a partly filled outer plane, and ends, before relaxing and in 2 cells of its face, in Na, S₂ at 1.8 Å", "CeO₂ ends, before relaxing and in one cell of its face, in O, Ce at 0.8 Å, O at 1.6 Å", "the potential has no spin, and was given Y in place of Ho"], "other_endings": [], "bonding": "shortest distance across 2.63 Å (O–Na, the film's atom first); contacts within 1.17 times their covalent radii and 0.7 Å of both atoms' shortest: O–Na 11.2 per nm² at 2.63–2.66 Å, Ce–Na 11.2 per nm² at 3.16–3.18 Å, Ce–S 7.5 per nm² at 3.42–3.55 Å", "structure": {"cell_A": [[-1.966, 3.406, 0.0], [-5.899, -3.406, 0.0], [0.0, 0.0, 50.4]], "symbols": "Na S S Ho Ho S S Na Na S S Ho Ho S S Na Na S S Ho Ho S S Na O Ce O O Ce O O Ce O O Ce O O Ce O O Ce O O Ce O O Ce O O Ce O O Ce O O Ce O O Ce O", "substrate_atoms": 24, "positions_from_the_learned_potential_A": [[-3.96, -0.02, 6.72], [-5.89, -1.13, 8.13], [-1.98, -1.14, 8.08], [-1.95, 1.14, 9.6], [-3.95, -2.28, 9.66], [-3.91, 0.01, 11.15], [-0.02, -0.01, 11.15], [-1.97, -1.14, 12.93], [-5.9, -1.14, 12.93], [-3.93, -2.27, 14.7], [-1.97, 1.14, 14.7], [-0.0, 0.0, 16.21], [-3.93, 0.0, 16.21], [-1.97, -1.14, 17.71], [-5.9, -1.14, 17.71], [-1.97, 1.14, 19.48], [-3.93, -2.27, 19.48], [-3.93, 0.0, 21.23], [-7.86, 0.0, 21.2], [-5.92, -1.15, 22.76], [-3.91, 2.28, 22.77], [-1.95, 1.15, 24.27], [-3.95, -2.28, 24.22], [-3.94, -0.0, 25.63], [-1.9, 1.17, 43.68], [-3.87, 2.3, 43.0], [-3.87, 0.03, 42.22], [-3.87, 2.3, 40.74], [-3.87, 0.04, 39.98], [-1.91, 1.17, 39.23], [-3.87, 0.04, 37.7], [-1.9, 1.17, 36.94], [-1.91, -1.1, 36.18], [-1.9, 1.17, 34.64], [-1.9, -1.1, 33.89], [-3.87, 0.04, 33.13], [-3.87, 2.3, 31.58], [-3.87, 0.04, 30.85], [-1.85, 1.19, 30.08], [-3.81, 0.09, 28.64], [-1.86, 1.15, 27.8], [-2.09, -1.17, 27.04], [-5.84, 1.17, 43.68], [-5.83, -1.1, 43.0], [-7.8, 0.03, 42.22], [-5.84, -1.1, 40.74], [-5.84, -3.37, 39.98], [-5.84, 1.17, 39.23], [-5.84, -3.37, 37.7], [-3.87, -2.23, 36.94], [-5.84, -1.1, 36.18], [-3.87, -2.23, 34.64], [-5.84, -1.1, 33.89], [-5.84, -3.37, 33.13], [-5.83, -1.09, 31.61], [-7.81, 0.02, 30.85], [-3.91, -2.25, 30.09], [-1.98, 3.38, 28.52], [-3.89, -2.24, 27.86], [-5.73, -1.05, 27.18]], "relaxed_positions_A": [[-3.96, -0.02, 6.72], [-5.89, -1.13, 8.13], [-1.98, -1.14, 8.08], [-1.95, 1.14, 9.6], [-3.95, -2.28, 9.66], [-3.91, 0.01, 11.15], [-0.02, -0.01, 11.15], [-1.97, -1.14, 12.93], [-5.9, -1.14, 12.93], [-3.93, -2.27, 14.7], [-1.97, 1.14, 14.7], [0.0, 0.0, 16.21], [-3.93, 0.0, 16.21], [-1.97, -1.14, 17.71], [-5.9, -1.14, 17.71], [-1.97, 1.14, 19.48], [-3.93, -2.27, 19.48], [-3.93, 0.01, 21.29], [-7.86, 0.0, 21.26], [-5.92, -1.14, 22.77], [-3.9, 2.29, 22.79], [-1.94, 1.15, 24.3], [-3.95, -2.28, 24.26], [-3.93, 0.0, 25.59], [-1.92, 1.16, 43.63], [-3.88, 2.29, 42.94], [-3.88, 0.02, 42.16], [-3.88, 2.29, 40.69], [-3.88, 0.03, 39.93], [-1.92, 1.16, 39.18], [-3.88, 0.03, 37.64], [-1.92, 1.16, 36.89], [-1.92, -1.11, 36.13], [-1.92, 1.16, 34.59], [-1.92, -1.11, 33.83], [-3.88, 0.03, 33.08], [-3.88, 2.3, 31.53], [-3.88, 0.03, 30.78], [-1.88, 1.17, 30.01], [-3.84, 0.06, 28.55], [-1.87, 1.16, 27.72], [-2.04, -1.15, 27.0], [-5.85, 1.16, 43.63], [-5.84, -1.11, 42.94], [-7.81, 0.02, 42.16], [-5.85, -1.11, 40.69], [-5.85, -3.38, 39.93], [-5.85, 1.16, 39.18], [-5.85, -3.38, 37.64], [-3.88, -2.24, 36.89], [-5.85, -1.11, 36.13], [-3.88, -2.24, 34.59], [-5.85, -1.11, 33.83], [-5.85, -3.38, 33.08], [-5.85, -1.11, 31.55], [-7.82, 0.02, 30.79], [-3.91, -2.26, 30.04], [-1.97, 3.39, 28.47], [-3.92, -2.25, 27.8], [-5.78, -1.08, 27.13]], "largest_force_eV_per_A": 0.059}, "notes_on_the_results": {"warnings": ["NaHoS₂'s bare levels, and so the dipole, are those of its partly filled plane, and may be far from a real surface's. So may the line-up, where the crystals hardly bond."]}, "run_times": ["structure search with the learned potential PET-MAD and D3 (60 atoms): 109 s on 16 vCPUs (AMD EPYC).", "r²SCAN+rVV10 potentials and edges of a bulk crystal in our DFT code (4 atoms): 4 s on 16 vCPUs (AMD EPYC).", "HSE06 band edges of a bulk crystal in our DFT code, 2 runs (3 to 4 atoms): 23 to 74 s each on 16 vCPUs (AMD EPYC, Intel Xeon).", "r²SCAN+rVV10 potentials and edges of a bulk crystal in our DFT code (3 atoms): 14 s on 16 vCPUs (AMD EPYC).", "r²SCAN+rVV10 relaxation of a slab in our DFT code, 2 runs (36 to 60 atoms): 376 to 1,890 s each on 16 vCPUs (AMD EPYC).", "r²SCAN+rVV10 single point of a slab in our DFT code, 2 runs (36 to 60 atoms): 70 to 1,266 s each on 16 vCPUs (AMD EPYC, Intel Xeon).", "r²SCAN+rVV10 relaxation of a slab in our DFT code (24 atoms): 29 s on 16 vCPUs (AMD EPYC).", "r²SCAN+rVV10 single point of a slab in our DFT code (24 atoms): 38 s on 16 vCPUs (Intel Xeon)."]}